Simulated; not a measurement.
{"formula": "V15Ru", "space_group": "Pm-3m", "property": "plasma frequency and Fermi velocity", "method": {"name": "r²SCAN", "program": "The DFT code and BoltzTraP2 26.3.1", "known_error": "In our tests on 28 metals, its plasma frequencies missed the measured ones by 13% in the median and were mostly too high, most of all in the magnets Fe and FeSn, at 1.7 and 2.6 times the measured."}, "notes": ["BoltzTraP2 interpolated the bands from 280 irreducible k-points. The sums over the Fermi surface are at 300 K, without spin–orbit coupling. The plasma frequency is Drude's, unscreened. All electrons are taken to have one mean free path λ, which isn't calculated. Correlations that make electrons heavier are left out.", "These are the figures of the magnetic order that is given, and can change much with that order.", "The remaining notes are on the crystal's structure and ground state.", "r²SCAN can give a metal moments that are too large, or that the real one lacks, and can choose the wrong order."], "caution": "The crystal's structure or ground state is in some doubt; see the notes after the results.", "values": {"plasma_frequency_eV": 6.3, "rms_fermi_velocity_1e5_m_per_s": 3.77, "resistivity_times_mean_free_path_1e-16_ohm_m2": 5.07, "spin_polarisation_of_current_percent": -4}, "structure": {"cell": {"a": 5.967}, "sites": [["V", "1a", 0, 0, 0], ["V", "3c", 0, 0.5, 0.5], ["V", "3d", 0.5, 0, 0], ["V", "8g", 0.2498, 0.2498, 0.2498], ["Ru", "1b", 0.5, 0.5, 0.5]], "relaxed_in": "r²SCAN", "starting_structure": "a guess, made by putting other elements into another crystal's structure, and relaxing or resizing it with learned potentials"}, "ground_state": {"method": "r²SCAN", "program": "dft", "energy_above_hull_meV_per_atom": 0, "magnetic_order": "ferromagnetic", "kind_of_order_is_decided_in_this_method": false}, "notes_on_the_results": {"notes": ["The mean plasma frequency is 4.37 eV for the majority spin and 4.54 eV for the minority spin, which add in squares. In these sums the two spins have 0.55 and 0.87 states per eV and atom, with root-mean-square velocities of 4.18 and 3.47 × 10⁵ m/s. With one relaxation time, the current's spin polarisation is 4%, in favour of the minority spin.", "The remaining notes are on the crystal's structure and ground state.", "The magnetic order is undecided, since the lowest states are too close to rank with confidence."]}, "run_times": {"this_property": ["r²SCAN single point with band energies, 7 runs (16 atoms, 1,024 k-points, spin-polarised): from 25 s (bands at 28 k-points) to 75 s (bands at 320 k-points) on 16 vCPUs (AMD EPYC), summing to 6.0 min.", "BoltzTraP2, band interpolation and Boltzmann transport, 4 runs (16 atoms, 35 bands): from 6 s (28 irreducible k-points) to 11 s (280 irreducible k-points) on 4 vCPUs (AMD EPYC), summing to 30 s.", "Together these used 98 vCPU-minutes."]}}